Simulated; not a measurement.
{"subject": "Diffusion of Ag in place of Al, with one Al vacancy, along the Σ5 (210)[001] symmetric tilt boundary of Al3Sc (L12)", "series": ["Vacancies, alone or with a guest, diffusing along the Σ5 (210)[001] symmetric tilt boundary of Al3Sc (L12), in which the moving element changes", "Diffusion of Ag in place of Al, with one Al vacancy, along grain boundaries of Al3Sc (L12), in which the boundary changes"], "method": "Plane-wave PAW r²SCAN, at a cutoff of 420 eV, with no spin–orbit coupling, zero-point energy, tunnelling or entropy. The periodic cell has 168 sites and one defect, 9.1 Å from its images. Its size is fixed, as are the atoms at its second boundary, 13.2 Å away. The perfect crystal's cell has 108 sites, and meshes that are about as dense. A learned potential proposed the defect's forms and the hops between them, some of several atoms at once, within about 4.5 Å of the boundary. An optimiser of ours then relaxed on r²SCAN's forces the forms that might be lowest, and the forms and saddles of the lowest routes, aiming at 0.03 eV/Å, on 3 k-points and with a Gaussian smearing of 0.25 eV. Those runs had no spin. It passed by those of the host's hops that the potential, corrected by the case's DFT results, put about 0.3 eV or more under their route's top. Hops in which atoms pass from site to site in a ring round the cell, or that take an antisite about half its width from the rest of the defect, were left out. Each relaxed hop was traced from end to end, in steps that move no atom by more than about 1 Å, so a short one may have no points but its ends and its top. No frequencies were calculated. Each energy is a single point on 18 k-points, with a search for lower electronic states, extrapolated from a smearing of 0.15 eV. There the program solves a few k-points and interpolates to the rest, and the search's trials take a coarser mesh. The other methods are such single points on r²SCAN's deciding structures, on 18 k-points, scaled to their own volume of Al3Sc: PBEsol (330 eV, lengths × 0.9961) and RPBE (330 eV, lengths × 1.0128). Lengths, charges and moments are r²SCAN's. A route is a chain of hops that carries Ag on without end, at least partly along the named direction, and its migration barrier is its highest point over that defect's lowest form. A guest and its vacancy or extra atom travel together, within about half the cell's width, so routes on which they part are left out. Of the host's atoms only Al was sent from site to site, so forms and routes with antisites weren't sought, though any that turned up count. They could raise or lower the barrier. Each migration barrier counts from the lowest state in its own cell, so where the boundary binds the mover it can have a higher one than the crystal and still carry more.", "known_errors": "In random cases without a gap, a second search, twice as hard and on another potential, changed the easiest direction's value by 0.03 eV on average (2% of the mean value), and by over 0.1 eV in 4 of 32, and the other direction's by 0.02 eV on average (1% of the mean value), and by over 0.1 eV in 3 of 32. In tests, mostly of metals' grain boundaries, a new search in a cell of about twice the area changed the easiest direction's value by 0.15 eV on average (8% of the mean value), and by over 0.1 eV in 7 of 12, and the other direction's by 0.13 eV on average (6% of the mean value), and by over 0.1 eV in 3 of 11. One ordered boundary or interface at 0 K isn't a real one, which is more disordered and has many routes. ", "lab_check": "Too few measurements could be compared to pass or fail our migration barriers in conducting compounds. The mean error of r²SCAN was 1.56 eV for 3 loosely measured activation energies of guests in films of TiN (205% of their size, with all of ours too high). Such measurements disagree widely, and a film may have open gaps between its grains.", "clean_boundary": {"method": "r²SCAN", "crystal": "L12", "sigma": 5, "disorientation_deg": 36.87, "energy_J_m2": 0.9, "excess_volume_A": 0.41, "work_of_separation_J_m2": 2.28, "roomiest_hole_radius_A": 2.34, "roomiest_hole_radius_in_the_bulk_A": 2.04, "repeat_in_coincidence_cells": 1, "found_by": "A search of 1,721 trials on interatomic potentials, ranked by the learned PET-MAD, varied the grains' slide, the boundary's number of atoms and its repeat, at the crystal's composition. r²SCAN relaxed the lowest candidates, and this is the lowest of those that ended soundly, or the simplest that ties with it. Another form lies within 3% of its energy."}, "in_the_perfect_crystal": [{"defect": "Ag in place of Al, with one Al vacancy", "searched": {"PET-MAD": {"starts": 30, "forms": 11, "paths": 33}, "r²SCAN": {"forms": 10, "paths": 8, "further_tops_looked_at": 7}}, "forms": [{"form": "A", "Ag": {"neighbours_A": {"Al": [2.86, 2.86, 2.86, 2.86, 2.87, 2.87, 2.87, 2.87], "Sc": [2.95, 2.95, 2.95, 2.96]}, "next_atom_beyond_those_A": 4.08, "Voronoi_volume_A3": 17.1, "from_the_nearest_Al_site_A": 0.0, "Bader_charge_e": -1.29}, "emptiest_Al_site_before_it_was_emptied": {"neighbours_A": {"Sc": [2.89, 2.89, 2.89, 2.89], "Al": [2.89, 2.89, 2.89, 2.89, 2.89, 2.89, 2.89, 2.89]}, "next_atom_beyond_those_A": 4.09, "Voronoi_volume_A3": 17.1}, "nearest_atom_to_that_site_now_A": 2.86, "Ag_to_that_A": 7.65, "over_the_lowest_form_eV": {"r²SCAN": 0.0}}, {"form": "B", "Ag": {"neighbours_A": {"Al": [2.86, 2.86, 2.86, 2.87, 2.87, 2.87, 2.87, 2.87], "Sc": [2.95, 2.95, 2.95, 2.95]}, "next_atom_beyond_those_A": 4.08, "Voronoi_volume_A3": 17.1, "from_the_nearest_Al_site_A": 0.0, "Bader_charge_e": -1.28}, "emptiest_Al_site_before_it_was_emptied": {"neighbours_A": {"Sc": [2.89, 2.89, 2.89, 2.89], "Al": [2.89, 2.89, 2.89, 2.89, 2.89, 2.89, 2.89, 2.89]}, "next_atom_beyond_those_A": 4.09, "Voronoi_volume_A3": 17.1}, "nearest_atom_to_that_site_now_A": 2.86, "Ag_to_that_A": 7.08, "over_the_lowest_form_eV": {"r²SCAN": 0.0}}, {"form": "C", "Ag": {"neighbours_A": {"Al": [2.85, 2.85, 2.86, 2.87, 2.87, 2.87, 2.87, 2.88], "Sc": [2.94, 2.94, 2.95, 2.96]}, "next_atom_beyond_those_A": 4.07, "Voronoi_volume_A3": 17.1, "from_the_nearest_Al_site_A": 0.02, "Bader_charge_e": -1.29}, "emptiest_Al_site_before_it_was_emptied": {"neighbours_A": {"Sc": [2.89, 2.89, 2.89, 2.89], "Al": [2.89, 2.89, 2.89, 2.89, 2.89, 2.89, 2.89, 2.89]}, "next_atom_beyond_those_A": 4.09, "Voronoi_volume_A3": 17.1}, "nearest_atom_to_that_site_now_A": 2.86, "Ag_to_that_A": 5.76, "over_the_lowest_form_eV": {"r²SCAN": 0.02}}, {"form": "D", "Ag": {"neighbours_A": {"Al": [2.86, 2.86, 2.86, 2.86, 2.87, 2.87, 2.89, 2.89], "Sc": [2.94, 2.94, 2.95, 2.95]}, "next_atom_beyond_those_A": 4.08, "Voronoi_volume_A3": 17.1, "from_the_nearest_Al_site_A": 0.0, "Bader_charge_e": -1.27}, "emptiest_Al_site_before_it_was_emptied": {"neighbours_A": {"Sc": [2.89, 2.89, 2.89, 2.89], "Al": [2.89, 2.89, 2.89, 2.89, 2.89, 2.89, 2.89, 2.89]}, "next_atom_beyond_those_A": 4.09, "Voronoi_volume_A3": 17.1}, "nearest_atom_to_that_site_now_A": 2.86, "Ag_to_that_A": 6.46, "over_the_lowest_form_eV": {"r²SCAN": 0.05}}, {"form": "E", "Ag": {"neighbours_A": {"Al": [2.84, 2.84, 2.84, 2.84, 2.88, 2.88, 2.88, 2.88], "Sc": [2.95, 2.95, 2.95, 2.95]}, "next_atom_beyond_those_A": 4.04, "Voronoi_volume_A3": 17.0, "from_the_nearest_Al_site_A": 0.03, "Bader_charge_e": -1.28}, "emptiest_Al_site_before_it_was_emptied": {"neighbours_A": {"Sc": [2.89, 2.89, 2.89, 2.89], "Al": [2.89, 2.89, 2.89, 2.89, 2.89, 2.89, 2.89, 2.89]}, "next_atom_beyond_those_A": 4.09, "Voronoi_volume_A3": 17.1}, "nearest_atom_to_that_site_now_A": 2.86, "Ag_to_that_A": 4.12, "over_the_lowest_form_eV": {"r²SCAN": 0.08}}, {"form": "F", "Ag": {"neighbours_A": {"Al": [2.84, 2.85, 2.85, 2.85, 2.86, 2.86, 2.87], "Sc": [2.94, 2.94, 2.95, 2.95]}, "next_atom_beyond_those_A": 4.07, "Voronoi_volume_A3": 18.3, "from_the_nearest_Al_site_A": 0.02, "Bader_charge_e": -1.26}, "emptiest_Al_site_before_it_was_emptied": {"neighbours_A": {"Sc": [2.89, 2.89, 2.89, 2.89], "Al": [2.89, 2.89, 2.89, 2.89, 2.89, 2.89, 2.89, 2.89]}, "next_atom_beyond_those_A": 4.09, "Voronoi_volume_A3": 17.1}, "nearest_atom_to_that_site_now_A": 2.84, "Ag_to_that_A": 2.91, "over_the_lowest_form_eV": {"r²SCAN": 0.1}}], "main_hops": [{"hop": 1, "between_forms": ["A", "D"], "atoms_that_move_A": [["Al", 2.83]], "Al_at_the_top": {"neighbours_A": {"Al": [2.54, 2.54, 2.95, 2.95], "Sc": [2.77, 2.77]}, "next_atom_beyond_those_A": 3.43, "Voronoi_volume_A3": 21.6, "Bader_charge_e": -0.72}, "top_over_its_two_ends_eV": {"r²SCAN": [1.07, 1.02]}, "top_over_the_lowest_form_eV": {"r²SCAN": 1.07}}, {"hop": 2, "between_forms": ["one that isn't listed", "B"], "atoms_that_move_A": [["Al", 2.83]], "Al_at_the_top": {"neighbours_A": {"Al": [2.54, 2.54, 2.95, 2.96], "Sc": [2.77, 2.77]}, "next_atom_beyond_those_A": 3.42, "Voronoi_volume_A3": 21.6, "Bader_charge_e": -0.72}, "top_over_the_lowest_form_eV": {"r²SCAN": 1.07}}, {"hop": 3, "between_forms": ["F", "F"], "atoms_that_move_A": [["Ag", 2.92]], "Ag_at_the_top": {"neighbours_A": {"Al": [2.51, 2.51, 2.84, 2.86], "Sc": [2.84, 2.84]}, "next_atom_beyond_those_A": 3.53, "Voronoi_volume_A3": 21.6, "Bader_charge_e": -1.25}, "top_over_its_two_ends_eV": {"r²SCAN": [1.0, 1.0]}, "top_over_the_lowest_form_eV": {"r²SCAN": 1.1}}, {"hop": 4, "between_forms": ["E", "D"], "atoms_that_move_A": [["Al", 2.83]], "Al_at_the_top": {"neighbours_A": {"Al": [2.54, 2.54, 2.94, 2.95], "Sc": [2.77, 2.77]}, "next_atom_beyond_those_A": 3.43, "Voronoi_volume_A3": 21.6, "Bader_charge_e": -0.73}, "top_over_its_two_ends_eV": {"r²SCAN": [1.02, 1.06]}, "top_over_the_lowest_form_eV": {"r²SCAN": 1.11}}], "lowest_route_in_any_direction": {"hops_in_a_repeat": 16, "repeat_A": 4.09, "highest_hop": 4, "migration_barrier_eV": {"r²SCAN": 1.11, "PBEsol": 1.14, "RPBE": 0.96}}}], "at_the_boundary": [{"defect": "Ag in place of Al, with one Al vacancy", "searched": {"PET-MAD": {"starts": 131, "forms": 125, "paths": 299}, "r²SCAN": {"forms": 16, "paths": 9, "further_tops_looked_at": 2}}, "forms": [{"form": "A", "Ag": {"height_A": 0.18, "neighbours_A": {"Al": [2.52, 2.54, 2.62, 2.74, 2.75, 2.79]}, "next_atom_beyond_those_A": 3.14, "Voronoi_volume_A3": 18.5, "from_the_nearest_Al_site_A": 0.07}, "emptiest_Al_site_before_it_was_emptied": {"height_A": 1.26, "neighbours_A": {"Al": [2.56, 2.69, 2.75, 2.77, 2.77, 3.07], "Sc": [2.85, 2.85, 2.96, 2.96]}, "next_atom_beyond_those_A": 3.89, "Voronoi_volume_A3": 17.1}, "nearest_atom_to_that_site_now_A": 2.32, "Ag_to_that_A": 4.79, "over_the_lowest_form_eV": {"r²SCAN": 0.0}}, {"form": "B", "Ag": {"height_A": 0.2, "neighbours_A": {"Al": [2.53, 2.54, 2.61, 2.73, 2.77, 2.81], "Sc": [3.09, 3.11]}, "next_atom_beyond_those_A": 3.35, "Voronoi_volume_A3": 18.4, "from_the_nearest_Al_site_A": 0.09}, "emptiest_Al_site_before_it_was_emptied": {"height_A": 1.26, "neighbours_A": {"Al": [2.56, 2.69, 2.75, 2.77, 2.77, 3.07], "Sc": [2.85, 2.85, 2.96, 2.96]}, "next_atom_beyond_those_A": 3.89, "Voronoi_volume_A3": 17.1}, "nearest_atom_to_that_site_now_A": 2.34, "Ag_to_that_A": 4.98, "over_the_lowest_form_eV": {"r²SCAN": 0.06}}, {"form": "C", "Ag": {"height_A": 0.19, "neighbours_A": {"Al": [2.52, 2.55, 2.64, 2.69, 2.74, 2.8]}, "next_atom_beyond_those_A": 3.13, "Voronoi_volume_A3": 18.6, "from_the_nearest_Al_site_A": 0.06}, "emptiest_Al_site_before_it_was_emptied": {"height_A": 0.22, "neighbours_A": {"Al": [2.56, 2.6, 2.69, 2.76, 2.76, 2.86], "Sc": [3.07, 3.07, 3.31, 3.31]}, "next_atom_beyond_those_A": 3.94, "Voronoi_volume_A3": 18.8}, "nearest_atom_to_that_site_now_A": 2.17, "Ag_to_that_A": 4.12, "over_the_lowest_form_eV": {"r²SCAN": 0.08}}, {"form": "D", "Ag": {"height_A": 0.15, "neighbours_A": {"Al": [2.52, 2.72, 2.75, 2.76, 2.79], "Sc": [3.08, 3.08]}, "next_atom_beyond_those_A": 3.4, "Voronoi_volume_A3": 21.6, "from_the_nearest_Al_site_A": 0.12}, "emptiest_Al_site_before_it_was_emptied": {"height_A": 1.26, "neighbours_A": {"Al": [2.56, 2.69, 2.75, 2.77, 2.77, 3.07], "Sc": [2.85, 2.85, 2.96, 2.96]}, "next_atom_beyond_those_A": 3.89, "Voronoi_volume_A3": 17.1}, "nearest_atom_to_that_site_now_A": 2.44, "Ag_to_that_A": 2.44, "over_the_lowest_form_eV": {"r²SCAN": 0.31}}, {"form": "E", "Ag": {"height_A": 1.15, "neighbours_A": {"Al": [2.76, 2.76, 2.77, 2.78, 2.79], "Sc": [2.91, 2.91, 2.95, 2.95]}, "next_atom_beyond_those_A": 3.74, "Voronoi_volume_A3": 19.5, "from_the_nearest_Al_site_A": 0.11}, "emptiest_Al_site_before_it_was_emptied": {"height_A": 0.22, "neighbours_A": {"Al": [2.56, 2.6, 2.69, 2.76, 2.76, 2.86], "Sc": [3.07, 3.07, 3.31, 3.31]}, "next_atom_beyond_those_A": 3.94, "Voronoi_volume_A3": 18.8}, "nearest_atom_to_that_site_now_A": 2.07, "Ag_to_that_A": 2.5, "over_the_lowest_form_eV": {"r²SCAN": 0.58}}, {"form": "F", "Ag": {"height_A": 1.15, "neighbours_A": {"Al": [2.79, 2.8, 2.82, 2.82, 2.82, 2.88], "Sc": [2.91, 2.92, 2.97, 2.99]}, "next_atom_beyond_those_A": 3.87, "Voronoi_volume_A3": 19.1, "from_the_nearest_Al_site_A": 0.16}, "emptiest_Al_site_before_it_was_emptied": {"height_A": 0.22, "neighbours_A": {"Al": [2.56, 2.6, 2.69, 2.76, 2.76, 2.86], "Sc": [3.07, 3.07, 3.31, 3.31]}, "next_atom_beyond_those_A": 3.94, "Voronoi_volume_A3": 18.8}, "nearest_atom_to_that_site_now_A": 2.17, "Ag_to_that_A": 4.72, "host_atoms_well_off_their_sites": 1, "over_the_lowest_form_eV": {"r²SCAN": 0.73}}, {"form": "G", "Ag": {"height_A": 0.38, "neighbours_A": {"Al": [2.51, 2.7, 2.71, 2.81, 2.82, 3.16, 3.17], "Sc": [2.81, 2.82, 2.84]}, "next_atom_beyond_those_A": 3.82, "Voronoi_volume_A3": 17.6, "from_the_nearest_Al_site_A": 2.12}, "emptiest_Al_site_before_it_was_emptied": {"height_A": 0.22, "neighbours_A": {"Al": [2.56, 2.6, 2.69, 2.76, 2.76, 2.86], "Sc": [3.07, 3.07, 3.31, 3.31]}, "next_atom_beyond_those_A": 3.94, "Voronoi_volume_A3": 18.8}, "nearest_atom_to_that_site_now_A": 2.14, "Ag_to_that_A": 2.14, "over_the_lowest_form_eV": {"r²SCAN": 0.82}}], "main_hops": [{"hop": 1, "between_forms": ["C", "G"], "atoms_that_move_A": [["Ag", 2.16]], "Ag_at_the_top": {"height_A": 0.24, "neighbours_A": {"Al": [2.49, 2.55, 2.6, 2.83], "Sc": [2.81, 2.89, 2.94]}, "next_atom_beyond_those_A": 3.17, "Voronoi_volume_A3": 18.4}, "top_over_its_two_ends_eV": {"r²SCAN": [0.83, 0.09]}, "top_over_the_lowest_form_eV": {"r²SCAN": 0.91}}, {"hop": 2, "between_forms": ["one that isn't listed", "one that isn't listed"], "atoms_that_move_A": [["Al", 2.21]], "Al_at_the_top": {"height_A": 0.77, "neighbours_A": {"Al": [2.59, 2.67, 2.76, 3.05, 3.19], "Sc": [2.81, 2.92]}, "next_atom_beyond_those_A": 3.34, "Voronoi_volume_A3": 21.0}, "top_over_the_lowest_form_eV": {"r²SCAN": 0.91}}, {"hop": 3, "between_forms": ["one that isn't listed", "one that isn't listed"], "atoms_that_move_A": [["Al", 2.33]], "Al_at_the_top": {"height_A": 0.68, "neighbours_A": {"Al": [2.58, 2.67, 2.8, 3.04, 3.13, 3.24], "Sc": [2.78, 2.89]}, "next_atom_beyond_those_A": 3.57, "Voronoi_volume_A3": 20.8}, "top_over_the_lowest_form_eV": {"r²SCAN": 0.92}}, {"hop": 4, "between_forms": ["one that isn't listed", "one that isn't listed"], "atoms_that_move_A": [["Al", 2.14]], "Al_at_the_top": {"height_A": 0.17, "neighbours_A": {"Al": [2.52, 2.55, 2.56, 2.8], "Sc": [2.79, 2.91, 3.02]}, "next_atom_beyond_those_A": 3.27, "Voronoi_volume_A3": 18.9}, "top_over_the_lowest_form_eV": {"r²SCAN": 1.03}}, {"hop": 5, "between_forms": ["E", "D"], "atoms_that_move_A": [["Ag", 2.38]], "Ag_at_the_top": {"height_A": 0.53, "neighbours_A": {"Al": [2.56, 3.19, 3.31], "Sc": [2.85, 2.85, 3.12, 3.12]}, "next_atom_beyond_those_A": 3.52, "Voronoi_volume_A3": 23.1}, "top_over_its_two_ends_eV": {"r²SCAN": [0.54, 0.81]}, "top_over_the_lowest_form_eV": {"r²SCAN": 1.11}}, {"hop": 6, "between_forms": ["F", "E"], "atoms_that_move_A": [["Al", 2.22]], "Al_at_the_top": {"height_A": 0.19, "neighbours_A": {"Al": [2.52, 2.55, 2.57, 2.81], "Sc": [2.78, 2.89, 3.02]}, "next_atom_beyond_those_A": 3.35, "Voronoi_volume_A3": 19.0}, "top_over_its_two_ends_eV": {"r²SCAN": [0.38, 0.54]}, "top_over_the_lowest_form_eV": {"r²SCAN": 1.12}}], "lowest_route_along_[001]": {"hops_in_a_repeat": 10, "repeat_A": {"[001]": 4.09, "[1-20]": 0.0}, "highest_hop": 3, "migration_barrier_eV": {"r²SCAN": 0.92, "PBEsol": 0.68, "RPBE": 0.73}}, "lowest_route_along_[1-20]": {"hops_in_a_repeat": 36, "repeat_A": {"[001]": 0.0, "[1-20]": 9.14}, "highest_hop": 6, "migration_barrier_eV": {"r²SCAN": 1.12, "PBEsol": 1.04, "RPBE": 0.92}}}], "result": {"in the perfect crystal": {"migration_barrier_eV": {"r²SCAN": 1.11, "PBEsol": 1.14, "RPBE": 0.96}}, "along [001]": {"migration_barrier_eV": {"r²SCAN": 0.92, "PBEsol": 0.68, "RPBE": 0.73}}, "along [1-20]": {"migration_barrier_eV": {"r²SCAN": 1.12, "PBEsol": 1.04, "RPBE": 0.92}}, "segregation_energy_eV_negative_if_bound": {"r²SCAN": -1.45, "PBEsol": -1.41, "RPBE": -1.26}, "easiest_top_over_the_lowest_state_in_the_perfect_crystal_eV": {"r²SCAN": -0.54, "PBEsol": -0.73, "RPBE": -0.53}, "easiest_direction_less_the_perfect_crystal_eV": {"r²SCAN": -0.19, "PBEsol": -0.46, "RPBE": -0.23}, "agreement": "The methods agree on the sign. In r²SCAN, PBEsol and RPBE the migration barrier is lower along the boundary. They span 0.27 eV, or 59% of the largest.", "with_the_segregation_energy_counted": {"about": "That difference plus the segregation energy is the change in the activation energy of the flux that this defect carries, while it's dilute and in equilibrium with the perfect crystal. A strongly bound one soon fills its sites, and then gains less. Another defect may carry more.", "easiest_direction_less_the_perfect_crystal_eV": {"r²SCAN": -1.65, "PBEsol": -1.87, "RPBE": -1.49}, "agreement": "The methods agree on the sign. In r²SCAN, PBEsol and RPBE that flux has a lower activation energy along the boundary. They span 0.38 eV, or 20% of the largest."}, "log10_rates": {"about": "The common logarithm of (kT/h) exp(−E/kT), per second, with that migration barrier as E. The prefactor is assumed, and entropies and correlation are left out, so it may be off by a few powers of ten. It's for a defect that is already there.", "at_100_C": {"easiest direction": {"r²SCAN": 0.5, "PBEsol": 3.7, "RPBE": 3.0, "spread": 3.2}, "perfect crystal": {"r²SCAN": -2.1, "PBEsol": -2.5, "RPBE": -0.1, "spread": 2.4}}, "at_400_C": {"easiest direction": {"r²SCAN": 6.3, "PBEsol": 8.1, "RPBE": 7.7, "spread": 1.8}, "perfect crystal": {"r²SCAN": 4.8, "PBEsol": 4.6, "RPBE": 6.0, "spread": 1.4}}}}, "structures": {"of": "Ag in place of Al, with one Al vacancy, at the boundary, relaxed in r²SCAN", "cell_A": [[12.2598, 0.0, 0.0], [0.0, 9.1379, 0.0], [0.0, 0.0, 26.415]], "boundary_at_z_A": 13.21, "symbols": "Sc Sc Sc Sc Sc Sc Al Al Al Al Al Al Al Al Al Al Al Al Al Al Al Al Al Al Sc Sc Sc Sc Sc Sc Sc Sc Sc Sc Sc Sc Sc Sc Sc Sc Sc Sc Sc Sc Sc Sc Sc Sc Sc Sc Sc Sc Sc Sc Sc Sc Sc Sc Sc Sc Al Al Al Al Al Al Al Al Al Al Al Al Al Al Al Al Al Al Al Al Al Al Al Al Al Al Al Al Al Al Al Al Al Al Al Al Al Al Al Al Al Al Al Al Al Al Al Al Al Al Al Al Al Al Al Al Al Al Al Al Al Al Al Al Al Al Al Al Al Al Al Al Al Al Al Al Al Al Al Al Al Al Al Al Al Al Al Al Al Al Al Al Al Al Al Al Al Al Al Al Al Al Al Al Al Al Ag", "lowest_form_A": [[0.0, 8.48, 0.87], [0.0, 3.91, 25.54], [4.09, 8.48, 0.87], [4.09, 3.91, 25.54], [8.17, 8.48, 0.87], [8.17, 3.91, 25.54], [2.04, 1.54, 0.22], [2.04, 4.02, 1.26], [0.0, 2.27, 1.93], [0.0, 6.84, 24.49], [2.04, 8.59, 25.15], [2.04, 6.11, 26.2], [6.13, 1.54, 0.22], [6.13, 4.02, 1.26], [4.09, 2.27, 1.93], [4.09, 6.84, 24.49], [6.13, 8.59, 25.15], [6.13, 6.11, 26.2], [10.22, 1.54, 0.22], [10.22, 4.02, 1.26], [8.17, 2.27, 1.93], [8.17, 6.84, 24.49], [10.22, 8.59, 25.15], [10.22, 6.11, 26.2], [0.0, 5.03, 2.99], [-0.0, 1.4, 4.76], [0.0, 6.88, 6.62], [0.0, 3.21, 8.49], [0.01, 8.72, 10.28], [-0.04, 5.34, 12.36], [-0.04, 0.64, 14.09], [-0.0, 4.11, 16.12], [-0.0, 7.75, 17.93], [0.0, 2.28, 19.79], [-0.0, 5.95, 21.64], [-0.0, 0.45, 23.43], [4.09, 5.03, 2.98], [4.09, 1.4, 4.76], [4.09, 6.88, 6.63], [4.09, 3.22, 8.51], [4.08, 8.72, 10.3], [4.12, 5.36, 12.36], [4.11, 0.6, 14.1], [4.13, 4.1, 16.05], [4.09, 7.75, 17.93], [4.09, 2.29, 19.79], [4.08, 5.95, 21.65], [4.09, 0.45, 23.42], [8.17, 5.03, 2.98], [8.17, 1.4, 4.76], [8.17, 6.88, 6.62], [8.16, 3.22, 8.5], [8.16, 8.73, 10.27], [8.18, 5.31, 12.34], [8.18, 0.63, 14.1], [8.13, 4.1, 16.08], [8.16, 7.75, 17.94], [8.16, 2.28, 19.79], [8.17, 5.95, 21.65], [8.17, 0.45, 23.42], [2.04, 6.93, 2.26], [2.04, 0.47, 2.87], [0.0, 7.81, 3.84], [2.04, 3.21, 3.9], [2.04, 5.94, 4.83], [2.04, 8.71, 5.67], [-0.0, 4.13, 5.73], [2.04, 2.31, 6.63], [0.0, 0.49, 7.53], [2.04, 5.04, 7.59], [2.04, 7.82, 8.42], [2.05, 1.4, 9.36], [-0.0, 5.94, 9.4], [2.05, 4.12, 10.43], [2.04, 6.8, 10.95], [0.0, 2.35, 11.34], [2.05, 0.67, 12.0], [2.03, 7.65, 13.4], [2.06, 5.18, 14.43], [0.0, 6.88, 15.12], [2.05, 2.19, 15.41], [2.05, 8.66, 16.05], [0.01, 1.35, 17.02], [2.05, 5.93, 17.05], [2.05, 3.2, 17.96], [2.04, 0.45, 18.84], [0.0, 5.02, 18.87], [2.04, 6.85, 19.78], [-0.0, 8.68, 20.69], [2.04, 4.11, 20.74], [2.04, 1.36, 21.59], [2.04, 7.76, 22.52], [-0.0, 3.22, 22.57], [2.04, 5.03, 23.54], [2.04, 2.35, 24.15], [6.13, 6.93, 2.26], [6.13, 0.47, 2.87], [4.09, 7.81, 3.84], [6.13, 3.21, 3.9], [6.13, 5.94, 4.83], [6.13, 8.71, 5.67], [4.09, 4.13, 5.73], [6.12, 2.31, 6.64], [4.08, 0.49, 7.54], [6.13, 5.05, 7.58], [6.12, 7.83, 8.42], [6.12, 1.41, 9.39], [4.09, 5.94, 9.41], [6.12, 4.15, 10.42], [6.14, 6.82, 10.96], [4.11, 2.36, 11.39], [6.13, 0.65, 12.04], [6.13, 3.21, 13.15], [6.14, 7.54, 13.42], [4.1, 6.85, 15.1], [6.13, 2.13, 15.48], [6.13, 8.66, 16.07], [4.07, 1.35, 17.02], [6.13, 5.94, 16.99], [6.13, 3.23, 17.96], [6.12, 0.46, 18.83], [4.08, 5.02, 18.86], [6.12, 6.83, 19.77], [4.09, 8.68, 20.69], [6.13, 4.11, 20.74], [6.13, 1.36, 21.59], [6.13, 7.76, 22.52], [4.08, 3.22, 22.57], [6.13, 5.02, 23.54], [6.13, 2.35, 24.15], [10.22, 6.93, 2.26], [10.22, 0.47, 2.87], [8.17, 7.81, 3.84], [10.21, 3.21, 3.9], [10.22, 5.94, 4.83], [10.22, 8.71, 5.67], [8.17, 4.13, 5.73], [10.22, 2.31, 6.63], [8.17, 0.49, 7.53], [10.21, 5.05, 7.58], [10.22, 7.82, 8.41], [10.22, 1.41, 9.36], [8.17, 5.95, 9.4], [10.21, 4.14, 10.38], [10.2, 6.83, 10.95], [8.14, 2.35, 11.36], [10.21, 0.62, 11.96], [10.22, 3.08, 13.03], [10.22, 7.64, 13.41], [10.19, 5.19, 14.46], [8.15, 6.86, 15.11], [10.2, 2.19, 15.47], [10.2, 8.65, 16.06], [8.18, 1.34, 17.03], [10.21, 5.92, 17.07], [10.21, 3.21, 17.99], [10.21, 0.45, 18.84], [8.16, 5.02, 18.87], [10.21, 6.85, 19.79], [8.17, 8.68, 20.69], [10.21, 4.11, 20.74], [10.21, 1.35, 21.59], [10.21, 7.76, 22.52], [8.17, 3.22, 22.58], [10.21, 5.03, 23.54], [10.21, 2.35, 24.15], [2.04, 3.09, 13.03]], "top_of_the_easiest_route_A": [[0.0, 8.48, 0.87], [0.0, 3.91, 25.54], [4.09, 8.48, 0.87], [4.09, 3.91, 25.54], [8.17, 8.48, 0.87], [8.17, 3.91, 25.54], [2.04, 1.54, 0.22], [2.04, 4.02, 1.26], [0.0, 2.27, 1.93], [0.0, 6.84, 24.49], [2.04, 8.59, 25.15], [2.04, 6.11, 26.2], [6.13, 1.54, 0.22], [6.13, 4.02, 1.26], [4.09, 2.27, 1.93], [4.09, 6.84, 24.49], [6.13, 8.59, 25.15], [6.13, 6.11, 26.2], [10.22, 1.54, 0.22], [10.22, 4.02, 1.26], [8.17, 2.27, 1.93], [8.17, 6.84, 24.49], [10.22, 8.59, 25.15], [10.22, 6.11, 26.2], [0.0, 5.02, 2.99], [-0.0, 1.37, 4.77], [-0.0, 6.84, 6.62], [-0.0, 3.17, 8.46], [0.02, 8.65, 10.3], [-0.06, 5.3, 12.35], [-0.05, 0.69, 14.1], [0.01, 4.18, 16.13], [0.01, 7.79, 17.92], [0.0, 2.33, 19.8], [0.0, 5.98, 21.64], [0.0, 0.47, 23.43], [4.09, 5.02, 2.99], [4.09, 1.37, 4.77], [4.09, 6.84, 6.64], [4.09, 3.17, 8.51], [4.06, 8.64, 10.37], [4.07, 5.04, 12.24], [4.03, 0.94, 14.07], [4.13, 4.15, 16.03], [4.09, 7.8, 17.92], [4.09, 2.33, 19.77], [4.09, 5.98, 21.64], [4.09, 0.47, 23.43], [8.17, 5.02, 2.99], [8.16, 1.37, 4.77], [8.16, 6.84, 6.64], [8.16, 3.17, 8.51], [8.15, 8.65, 10.31], [8.26, 5.09, 12.29], [8.26, 0.78, 14.08], [8.14, 4.16, 16.09], [8.15, 7.8, 17.9], [8.17, 2.33, 19.79], [8.17, 5.98, 21.65], [8.17, 0.47, 23.43], [2.05, 6.91, 2.27], [2.04, 0.45, 2.87], [-0.0, 7.78, 3.84], [2.04, 3.19, 3.9], [2.05, 5.91, 4.84], [2.05, 8.67, 5.68], [-0.01, 4.1, 5.73], [2.05, 2.27, 6.63], [0.0, 0.44, 7.54], [2.05, 5.01, 7.59], [2.05, 7.76, 8.44], [2.04, 1.34, 9.33], [-0.01, 5.89, 9.39], [2.02, 4.04, 10.39], [2.05, 6.69, 10.93], [-0.03, 2.32, 11.29], [2.01, 0.74, 11.98], [2.0, 7.73, 13.32], [2.12, 5.3, 14.4], [0.0, 6.91, 15.1], [2.0, 2.28, 15.44], [2.07, 8.73, 16.02], [0.01, 1.39, 17.03], [2.07, 5.99, 17.02], [2.06, 3.27, 17.97], [2.05, 0.5, 18.83], [0.02, 5.07, 18.87], [2.05, 6.89, 19.78], [0.0, 8.71, 20.68], [2.05, 4.15, 20.74], [2.05, 1.39, 21.58], [2.04, 7.79, 22.52], [0.0, 3.24, 22.57], [2.04, 5.04, 23.54], [2.04, 2.37, 24.15], [6.13, 6.92, 2.26], [6.13, 0.45, 2.88], [4.09, 7.78, 3.85], [6.13, 3.19, 3.9], [6.13, 5.92, 4.84], [6.12, 8.67, 5.7], [4.09, 4.09, 5.74], [6.12, 2.26, 6.65], [4.09, 0.44, 7.56], [6.12, 5.0, 7.57], [6.11, 7.75, 8.5], [6.11, 1.33, 9.44], [4.14, 5.9, 9.43], [6.14, 4.11, 10.38], [6.12, 6.82, 11.32], [4.13, 2.25, 11.32], [6.14, 3.02, 13.07], [6.12, 9.47, 12.17], [6.15, 5.35, 14.27], [4.58, 7.36, 13.89], [6.16, 2.18, 15.5], [6.07, 8.64, 15.88], [4.07, 1.38, 17.0], [6.12, 6.0, 16.98], [6.13, 3.28, 17.98], [6.13, 0.5, 18.8], [4.09, 5.08, 18.83], [6.13, 6.89, 19.77], [4.09, 8.71, 20.68], [6.13, 4.15, 20.74], [6.13, 1.38, 21.58], [6.13, 7.79, 22.51], [4.09, 3.25, 22.57], [6.13, 5.04, 23.54], [6.13, 2.37, 24.15], [10.22, 6.91, 2.27], [10.21, 0.45, 2.87], [8.17, 7.78, 3.85], [10.21, 3.19, 3.9], [10.21, 5.91, 4.84], [10.21, 8.67, 5.68], [8.17, 4.1, 5.74], [10.2, 2.27, 6.63], [8.15, 0.44, 7.55], [10.2, 5.01, 7.59], [10.21, 7.77, 8.42], [10.22, 1.35, 9.35], [8.12, 5.91, 9.44], [10.22, 4.08, 10.35], [10.2, 6.76, 10.94], [8.14, 2.24, 11.33], [10.23, 0.58, 11.94], [10.24, 3.04, 13.02], [10.2, 7.63, 13.4], [10.22, 5.17, 14.46], [8.17, 6.94, 15.05], [10.24, 2.28, 15.49], [10.22, 8.72, 16.07], [8.2, 1.39, 17.03], [10.2, 5.99, 17.05], [10.21, 3.28, 18.0], [10.22, 0.49, 18.84], [8.16, 5.07, 18.86], [10.21, 6.89, 19.77], [8.17, 8.71, 20.68], [10.21, 4.15, 20.74], [10.22, 1.38, 21.58], [10.21, 7.79, 22.51], [8.17, 3.24, 22.57], [10.21, 5.04, 23.54], [10.22, 2.37, 24.15], [1.92, 3.12, 13.05]]}, "run_times": ["search for forms and paths on the learned potential PET-MAD (167 atoms): 2,706 s on 16 vCPUs (AMD EPYC).", "r²SCAN relaxations of forms, paths and saddles in the DFT code, 9 runs (167 atoms): 13 to 67 s each on one H100.", "force constants on the learned potential PET-MAD, from which DFT's optimiser starts, 8 runs (167 atoms): 70 to 205 s each on 8 vCPUs (AMD EPYC, Intel Xeon).", "search for forms and paths on the learned potential PET-MAD, 10 runs (107 to 167 atoms): 3 to 313 s each on 8 vCPUs (AMD EPYC, Intel Xeon).", "r²SCAN single point, with a search for lower electronic states, in the DFT code, 14 runs (167 to 168 atoms): 29 to 43 s each on one H100.", "PBEsol stresses of the perfect crystal, for its lattice, in the DFT code (4 atoms): 5 s on 16 vCPUs (AMD EPYC).", "PBEsol single point, with a search for lower electronic states, in the DFT code, 6 runs (167 to 168 atoms): 18 to 25 s each on one H100.", "RPBE stresses of the perfect crystal, for its lattice, in the DFT code (4 atoms): 5 s on 16 vCPUs (AMD EPYC).", "RPBE single point, with a search for lower electronic states, in the DFT code, 6 runs (167 to 168 atoms): 19 to 22 s each on one H100.", "r²SCAN relaxations of forms, paths and saddles in the DFT code, 15 runs (107 atoms): 143 to 462 s each on 8 vCPUs (AMD EPYC 9755).", "r²SCAN single point, with a search for lower electronic states, in the DFT code, 11 runs (107 to 108 atoms): 212 to 414 s each on 8 vCPUs (AMD EPYC, AMD EPYC 9755).", "PBEsol single point, with a search for lower electronic states, in the DFT code, 5 runs (107 to 108 atoms): 91 to 128 s each on 8 vCPUs (AMD EPYC, AMD EPYC 9755).", "RPBE single point, with a search for lower electronic states, in the DFT code, 5 runs (107 to 108 atoms): 97 to 135 s each on 8 vCPUs (AMD EPYC, AMD EPYC 9755)."]}